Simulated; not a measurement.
{"property": "segregation of a dopant, solute or vacancy to a planar fault", "host": "GaSb", "host_structure": "zinc-blende", "fault": "intrinsic stacking fault on (1 1 1)", "guest": "Te on a site of Sb, at a charge of +1", "series": ["Guests on sites of Sb at the intrinsic stacking fault on (1 1 1) in zinc-blende GaSb"], "definition": "A segregation energy is that of the cell with the guest at a site, less that with it at the reference, 13.7 Å from the fault's middle. A negative one means that the fault binds the guest. The cell has a uniform background of opposite charge, and no free carriers. The record is for this charge alone, which needn't be the stable one. The fault is polar: in r²SCAN an electron's potential energy steps by −0.018 eV across it, as the height rises towards the cation face. So a positive guest lies 0.018 eV higher anywhere above the fault, until free carriers screen the step. Its energies are shifted to count from the crystal on the other side, with the repeated cell's own field taken out. Every method takes r²SCAN's step, so they agree more than they otherwise would.", "method": "r²SCAN, with plane waves and PAW, in a fixed periodic cell of 192 sites, in which the faults lie 28 Å apart and the guest 15.0 Å from its images. The learned potential PET-MAD, which knows no charge, relaxed 20 starts, with the guest or its neighbours pushed off each site. r²SCAN relaxed every atom, from each ideal site, shaken and without symmetry. The plane waves faded out smoothly about a cutoff of 360 eV, with Gaussian smearing of 0.01 eV, and energies are taken to zero width. The k-mesh was 2×2×1, shifted off Γ. The DFT code's search for lower electronic states ran on each final structure, and included magnetic ones. HSE06 and PBEsol repeated the main sites as single points on r²SCAN's structures, at 300 and 300 eV. The structures were scaled by 0.997 for PBEsol, which brings the pure host to that functional's own volume. There is no spin–orbit coupling, and no vibration or temperature. Neighbours are listed out to 3.24 Å, or to 1.22 times the nearest one's distance if that is more.", "known_errors": "No segregation energy has been checked against a measurement. Wider or longer cells moved ten guests' energies by 0.003 eV (3%) on average, and at most by 0.019. A search with about three times the starts, and harder shakes, changed one of 32 cases drawn at random by over 0.01 eV: an interstitial H, by 0.08. None of those guests had a lone pair.", "segregation_energy_on_the_site_nearest_the_fault's_middle_eV": {"r2SCAN": -0.026, "HSE06": -0.019, "PBEsol": -0.026}, "agreement": "The methods agree on the sign. They span 0.007, or 30% of their mean size.", "sites": [{"height_ang": -0.45, "segregation_energy_eV": {"r2SCAN": -0.026, "HSE06": -0.019, "PBEsol": -0.026}, "r2SCAN": {"without_the_guest": {"stacking": "hexagonal", "neighbours_ang": "3 Ga at 2.658, 1 Ga at 2.670", "bader_charge_e": -0.39}, "neighbours_ang": "3 Ga at 2.764, 1 Ga at 2.781", "move_off_the_site_ang": 0.0, "bader_charge_e": -0.56, "gap_on_a_mesh_that_misses_the_band_edges_eV": 1.06}}, {"height_ang": 3.12, "segregation_energy_eV": {"r2SCAN": -0.004, "HSE06": 0.0, "PBEsol": -0.002}, "r2SCAN": {"without_the_guest": {"stacking": "hexagonal", "neighbours_ang": "3 Ga at 2.656, 1 Ga at 2.669", "bader_charge_e": -0.38}, "neighbours_ang": "3 Ga at 2.764, 1 Ga at 2.776", "move_off_the_site_ang": 0.0, "bader_charge_e": -0.56, "gap_on_a_mesh_that_misses_the_band_edges_eV": 1.04}}, {"height_ang": -4.0, "segregation_energy_eV": {"r2SCAN": -0.01}, "r2SCAN": {"without_the_guest": {"stacking": "cubic", "neighbours_ang": "4 Ga at 2.656", "bader_charge_e": -0.38}, "neighbours_ang": "4 Ga at 2.762", "move_off_the_site_ang": 0.0, "bader_charge_e": -0.55, "gap_on_a_mesh_that_misses_the_band_edges_eV": 1.03}}, {"height_ang": -11.08, "segregation_energy_eV": {"r2SCAN": 0.001}, "r2SCAN": {"without_the_guest": {"stacking": "cubic", "neighbours_ang": "4 Ga at 2.655", "bader_charge_e": -0.38}, "neighbours_ang": "4 Ga at 2.762", "move_off_the_site_ang": 0.0, "bader_charge_e": -0.55, "gap_on_a_mesh_that_misses_the_band_edges_eV": 0.98}}, {"height_ang": 13.74, "role": "the reference", "stands_at_eV": 0.018, "r2SCAN": {"without_the_guest": {"stacking": "cubic", "neighbours_ang": "4 Ga at 2.655", "bader_charge_e": -0.38}, "neighbours_ang": "4 Ga at 2.762", "move_off_the_site_ang": 0.0, "bader_charge_e": -0.55, "gap_on_a_mesh_that_misses_the_band_edges_eV": 0.98}}], "clean_fault_r2SCAN": {"energy_mJ_per_m2": 48.8, "expansion_along_the_normal_ang": 0.031, "volume_for_each_site_ang3": 28.86}, "perfect_crystal_r2SCAN": {"space_group": "F-43m (216)", "unstrained_cell_to_which_the_indices_refer": {"a_ang": 6.132, "b_ang": 6.132, "c_ang": 6.132, "alpha": 90.0, "beta": 90.0, "gamma": 90.0}, "bulk_modulus_at_fixed_shape_and_sites_GPa": 54, "unstrained_gap_eV": 0.42}, "structures_r2SCAN": {"about": "The atoms are those nearest the guest, in Å from it, with z along the fault's normal.", "cell_ang": [[13.009, -7.511, 0.0], [0.0, 15.021, 0.0], [0.0, 0.0, 28.356]], "at_a_height_of_-0.45_ang": ["Te 0.000 0.000 0.000", "Ga 2.254 1.301 0.927", "Ga 0.000 -2.604 0.927", "Ga -2.255 1.302 0.927", "Ga 0.001 0.001 -2.781", "Sb -2.190 -3.757 -0.014", "Sb -4.348 -0.018 -0.014", "Sb 2.159 3.775 -0.014", "Sb 4.349 -0.018 -0.014", "Sb 2.191 -3.757 -0.014", "Sb -2.158 3.776 -0.014", "Sb 2.189 1.264 -3.561", "Sb 0.001 -2.527 -3.561", "Sb -2.188 1.264 -3.561", "Sb 0.002 -2.502 3.581", "Sb -2.166 1.252 3.581", "Sb 2.169 1.252 3.581", "Ga 0.002 0.001 4.464"], "at_the_reference": ["Te 0.000 0.000 0.000", "Ga 0.001 0.000 -2.761", "Ga -2.254 -1.302 0.923", "Ga 2.255 -1.302 0.922", "Ga 0.001 2.604 0.922", "Sb -4.348 0.015 -0.015", "Sb 0.000 2.494 3.563", "Sb 4.349 0.016 -0.014", "Sb -2.188 3.758 -0.015", "Sb -2.160 -1.248 3.564", "Sb 2.189 3.759 -0.014", "Sb 2.161 -1.248 3.563", "Sb -2.160 -3.775 -0.014", "Sb 2.161 -3.775 -0.013", "Sb 2.188 1.263 -3.544", "Sb 0.001 -2.526 -3.544", "Sb -2.186 1.263 -3.545"]}, "run_times": ["r²SCAN relaxation of the perfect crystal, in the DFT code (2 atoms): 9 s on 8 vCPUs (AMD EPYC).", "r²SCAN relaxation of a fault, with single points of it and of the perfect crystal, in the DFT code, 2 runs (16 to 28 atoms): 70 to 165 s each on 16 vCPUs (AMD EPYC).", "a search of a guest's sites and forms on the learned potential PET-MAD (192 atoms): 68 s on 16 vCPUs (Intel Xeon).", "r²SCAN runs of the wide cell without a guest, in the DFT code, 2 runs (192 atoms): 69 to 234 s each on 16 vCPUs (AMD EPYC, Intel Xeon).", "r²SCAN relaxation and single point of a guest at one site, in the DFT code, 5 runs (192 atoms): 454 to 1,025 s each on 16 vCPUs (AMD EPYC, Intel Xeon).", "HSE06 single points on r²SCAN's structures, in the DFT code (192 atoms): 75 s on one H100.", "PBEsol search for the perfect crystal's volume, in the DFT code (2 atoms): 5 s on 8 vCPUs (AMD EPYC).", "PBEsol single points on r²SCAN's structures, in the DFT code, 3 runs (192 atoms): 433 to 587 s each on 16 vCPUs (Intel Xeon, Intel Xeon 6975P-C)."]}